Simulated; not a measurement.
{"property": "nucleation of a metal on a surface: a small cluster, flat against heaped", "metal": "Rh", "atoms": 6, "substrate": "bare TaC(100)", "series": ["Rh clusters on bare TaC(100), by the number of atoms", "Clusters of 6 atoms on bare TaC(100), by the metal", "Clusters of 6 Rh atoms, by the substrate"], "slab": "The slab was cut from the bulk crystal, with 4 atomic layers. The lowest 2 are held at the bulk's places. Its cell has 104 atoms. ", "method": "Plane-wave PAW DFT, with a dipole correction, a 3×3 k-mesh and 0.15 eV of Gaussian smearing, from which the energies are extrapolated to none. r²SCAN+rVV10 (cutoff 450 eV) chose the structures. RPBE (420 eV) and PBEsol (420 eV) relaxed those again wherever they give a value, with no wider search. All are on r²SCAN+rVV10's lattice. In the DFT code each final energy had a search for lower electronic states with collinear spins, which doesn't try every magnetic order. There is no spin–orbit, zero-point or thermal term, and no vibrations were calculated. The free atom is in each method's lowest state, which needn't be the real atom's.", "search": "The learned potentials PET-MAD-S v1.6.0 and PET-OMat-S v1.0.0 (with D3) and a third one relaxed 490 random, grown and altered starts, and any that split or came within 4.3 Å of its periodic image was dropped. r²SCAN+rVV10 at 450 eV on a 2×2 k-mesh shifted off Γ began to relax 21 of their low structures, and went on with 4, of which 2 had the full settings. A potential also chose some of the relaxations' steps, but every structure here ends on DFT's own forces (at most 0.06 eV/Å, or 0.08 in the other relaxed methods).", "definitions": "A cluster is heaped if an atom sits on top of others, or stands over 1.2 Å above one and clearly further from the slab, so an upright one counts. Any other is called flat, and can be tilted, puckered or even three-dimensional. Either may be a saddle. One under which a bond of the slab has parted counts apart, as reacted. Reactions, alloying and defects weren't searched for. But for their difference, the energies are of the lower of flat and heaped, and a positive binding is a gain.", "known_errors": "This method missed our own marks against measurements. In r²SCAN+rVV10, dimers' binding on metals had a median error of 47% (0.09 eV; always guessing the measured median gives 34%), too strong in 6 of 14, with the right sign in 10 of 11 changes over 0.1 eV. Lone atoms' binding, nearly all on metals, had a median error of 26% (0.53 eV; always guessing the measured median gives 15%), too strong in 21 of 26, with the right sign in 48 of 62 changes over 0.1 eV. Whether the flat cluster of six is the lower gave the observed wetting in 50 of 59 pairs, and wrongly said 'wets' in 9 and 'does not wet' in 0, while guessing that metals alone are wetted gets 50. No nitride, silica or passivated face was among these. A search of twice the effort from another seed, on 25 random pairs of this sort, ended over 0.1 eV lower for 8 of 129 structures and as much higher for 1 (by at most 1.2 eV, or 11% of that one's binding against free atoms). It found 6 forms that the first hadn't, and missed 3. With a denser mesh (and a metal one layer thicker) or a wider sheet, the binding per atom of 12 clusters of four against free atoms moved by at most 0.09 eV (2%). Heaped less flat moved by at most 0.11 eV (10% of its mean size), but for one case whose new search missed the lowest heap, by 2.0 eV.", "doubts": ["Some of these results are doubtful; see the notes after them."], "energies_eV": {"heaped less flat, for the whole cluster (positive if flat is lower)": {"r²SCAN+rVV10": 0.29, "RPBE": 0.16, "PBEsol": 0.36}, "binding per atom, against lone adatoms": {"r²SCAN+rVV10": 0.53, "RPBE": 0.39, "PBEsol": 0.56}, "binding of the last atom, against a lone adatom": {"r²SCAN+rVV10": 0.71, "RPBE": 0.56, "PBEsol": 0.77}, "energy per atom over the bulk metal": {"r²SCAN+rVV10": 0.53, "RPBE": 0.36, "PBEsol": 0.52}, "binding per atom, against free atoms": {"r²SCAN+rVV10": 5.25, "RPBE": 4.63, "PBEsol": 6.15}, "binding against two clusters, of 4 and 2 atoms": {"r²SCAN+rVV10": 0.66, "RPBE": 0.57, "PBEsol": 0.84}, "binding against two clusters, of 3 and 3 atoms": {"r²SCAN+rVV10": 0.53, "RPBE": 0.46, "PBEsol": 0.68}}, "agreement_on_the_sign": {"heaped less flat, for the whole cluster (positive if flat is lower)": "all 3 methods agree", "binding per atom, against lone adatoms": "all 3 methods agree"}, "structures_in_r²SCAN+rVV10": {"surface_cell_ang": [[11.35, 0.0], [0.0, 11.35]], "flat": {"shape": "planar", "raised_atoms": 0, "distances_between_neighbours_ang": [2.78, 2.78, 2.79, 2.79, 2.83, 2.83, 2.95], "each_atom's_nearest_in_the_slab_ang": ["C 1.93", "C 1.92", "C 1.92", "C 1.92", "C 1.93", "C 1.92"], "heights_over_the_clean_slab's_highest_atom_but_H_ang": [1.75, 1.74, 1.74, 1.74, 1.75, 1.74], "largest_move_of_a_slab_atom_but_H_ang": 0.18, "bader_charge_e": -1.98, "atoms'_Hirshfeld_moments_muB": [0.0, 0.0, 0.0, 0.0, 0.0, 0.0], "moment_of_the_cell_muB": 0.0, "work_function_eV": 4.03, "binding_within_the_cluster_lifted_off_and_frozen_eV": 10.49, "binding_of_that_frozen_cluster_to_the_slab_eV": 21.03, "distance_to_its_periodic_image_ang": 5.2, "atoms_from_its_middle_ang": ["Rh 2.70 1.52 0.00", "Rh 0.37 3.13 0.00", "Rh -1.22 0.84 0.00", "Rh 1.22 -0.84 0.00", "Rh -2.70 -1.52 0.00", "Rh -0.37 -3.13 0.00"], "nearest_slab_atoms_ang": ["C 0.44 3.52 -1.88", "C -0.44 -3.52 -1.88", "C 1.32 -0.88 -1.92", "C -1.32 0.88 -1.92", "C 3.08 1.76 -1.87", "C -3.08 -1.76 -1.87", "Ta -0.87 -1.31 -1.83", "Ta 0.87 1.30 -1.83", "Ta -3.55 0.47 -1.83", "Ta 3.55 -0.47 -1.83", "Ta 1.81 -3.10 -1.83", "Ta -1.81 3.10 -1.83", "Ta 2.67 3.99 -1.85", "Ta -2.67 -3.99 -1.85", "Ta 0.00 5.68 -1.84", "Ta 5.26 2.19 -1.90", "Ta -5.26 -2.19 -1.90"]}, "heaped": {"shape": "three-dimensional", "raised_atoms": 1, "distances_between_neighbours_ang": [2.54, 2.57, 2.59, 2.61, 2.74, 2.76, 2.8, 2.8, 2.8], "each_atom's_nearest_in_the_slab_ang": ["C 1.93", "C 1.94", "C 1.93", "C 1.92", "C 1.94", "Ta 3.50"], "heights_over_the_clean_slab's_highest_atom_but_H_ang": [1.77, 1.75, 1.74, 1.75, 1.76, 3.42], "largest_move_of_a_slab_atom_but_H_ang": 0.16, "bader_charge_e": -1.73, "atoms'_Hirshfeld_moments_muB": [0.0, 0.0, 0.0, 0.0, 0.0, 0.0], "moment_of_the_cell_muB": 0.0, "work_function_eV": 4.06, "binding_within_the_cluster_lifted_off_and_frozen_eV": 13.15, "binding_of_that_frozen_cluster_to_the_slab_eV": 18.09, "distance_to_its_periodic_image_ang": 5.1, "atoms_from_its_middle_ang": ["Rh 1.23 0.56 -0.26", "Rh -0.36 -1.75 -0.28", "Rh 3.61 -0.82 -0.29", "Rh -2.69 -0.21 -0.28", "Rh -1.06 2.06 -0.27", "Rh -0.73 0.17 1.39"], "nearest_slab_atoms_ang": ["C -2.99 -0.29 -2.18", "C 4.06 -1.20 -2.13", "C 1.42 0.61 -2.18", "C -0.33 -2.07 -2.19", "C -1.21 2.37 -2.18", "Ta 1.86 -1.68 -2.07", "Ta 3.62 1.10 -2.10", "Ta -0.78 0.15 -2.11", "Ta 1.01 2.85 -2.10", "Ta -3.45 1.94 -2.10", "Ta -2.55 -2.53 -2.10", "Ta -5.14 -0.73 -2.11", "Ta 0.11 -4.24 -2.17", "Ta -1.65 4.54 -2.16", "Ta 4.50 -3.39 -2.19"]}}, "lone_adatom": {"binding_against_the_free_atom_eV": {"r²SCAN+rVV10": 4.73, "RPBE": 4.23, "PBEsol": 5.6}, "in_r²SCAN+rVV10": {"each_atom's_nearest_in_the_slab_ang": ["C 1.88"], "heights_over_the_clean_slab's_highest_atom_but_H_ang": [1.7], "largest_move_of_a_slab_atom_but_H_ang": 0.19, "bader_charge_e": -0.43, "atoms'_Hirshfeld_moments_muB": [0.0], "moment_of_the_cell_muB": 0.0, "work_function_eV": 3.48}}, "free_atom's_unpaired_electrons": {"r²SCAN+rVV10": 3.0, "RPBE": 3.0, "PBEsol": 3.0}, "bulk_metal_cohesive_energy_eV": {"r²SCAN+rVV10": 5.79, "RPBE": 4.99, "PBEsol": 6.68}, "clean_slab_in_r²SCAN+rVV10": {"work_function_eV": 3.57}, "other_runs": "Those of the lone adatom, the clean slab and the other references are in this pair's record of two atoms, and each smaller cluster's in its own.", "notes_on_the_results": {"doubts": ["With 5 and 6 Rh a learned potential gave a lower structure that came too near its periodic image, such as an endless chain, so a larger cell may hold a lower and longer shape."]}, "run_times": ["relaxations with a learned potential, and not DFT, 5 runs (110 atoms): 1 to 30 s each on one shared H100.", "search for a cluster's structures on the learned potential PET-MAD-S v1.6.0 (110 atoms): 380 s on 8 vCPUs (AMD EPYC).", "search for a cluster's structures on the learned potential PET-OMat-S v1.0.0 (110 atoms): 267 s on 8 vCPUs (AMD EPYC).", "r²SCAN+rVV10 points of a first look at a cluster, in the DFT code, 7 runs (110 atoms): 217 to 559 s each on 16 vCPUs (AMD EPYC, Intel Xeon).", "r²SCAN+rVV10 points of a first look at a cluster (first steps chosen on PET-MAD-S v1.6.0, corrected to them), in the DFT code, 6 runs (110 atoms): 216 to 516 s each on 16 vCPUs (AMD EPYC).", "r²SCAN+rVV10 points of a first look at a cluster (first steps chosen on PET-OMat-S v1.0.0, corrected to them), in the DFT code, 8 runs (110 atoms): 247 to 390 s each on 16 vCPUs (AMD EPYC, Intel Xeon).", "r²SCAN+rVV10 points that relax a cluster (first steps chosen on PET-MAD-S v1.6.0, corrected to them), in the DFT code, 4 runs (110 atoms): 93 to 216 s each on 8 vCPUs (AMD EPYC, Intel Xeon).", "r²SCAN+rVV10 points that relax a cluster, with the search for lower states (first steps chosen on PET-MAD-S v1.6.0, corrected to them), in the DFT code, 2 runs (110 atoms): 674 to 794 s each on 32 vCPUs (AMD EPYC, Intel Xeon).", "RPBE points that relax a cluster, with the search for lower states (first steps chosen on PET-MAD-S v1.6.0, corrected to them), in the DFT code, 2 runs (110 atoms): 293 to 414 s each on 32 vCPUs (AMD EPYC).", "PBEsol points that relax a cluster, with the search for lower states (first steps chosen on PET-MAD-S v1.6.0, corrected to them), in the DFT code, 2 runs (110 atoms): 299 to 358 s each on 32 vCPUs (AMD EPYC).", "r²SCAN+rVV10 single points of a cluster lifted off its slab, with the search for lower states, in the DFT code, 2 runs (6 atoms): 861 to 1,133 s each on 8 vCPUs (AMD EPYC, Intel Xeon)."]}